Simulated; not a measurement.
{"title": "Diffusion of C through β-W, as an interstitial", "series": ["C in elemental metals, between the sites", "Light impurities in β-W, between the sites"], "method": "Plane-wave PAW DFT in VASP 6.6.1, in a neutral periodic cell of the ideal crystal, of fixed size, with no spin–orbit coupling. The supercells have no spin, though PBEsol tested the guest's main structures for a moment. The learned potentials PET-OMat-S 1.0 and PET-MAD-S 1.6 proposed structures and shaped the optimiser's steps, and give none of the values. r²SCAN relaxed them with quicker settings: a coarse 2×2×2 k-mesh, a smearing of 0.2 eV, a cutoff of 400 eV, and softer PAW datasets, some with fewer semicore shells. Those also gave the guest's force constants, by central differences with the host held still. Its final energies are single points at 500 eV, with the recommended or harder datasets, on a 4×4×4 mesh in the coarse mesh's density (Harris's energy), extrapolated from a smearing of 0.1 eV to none. For those each structure was given any symmetry that it had within 0.1 Å, and stretched to those datasets' lattice, which was relaxed at 800 eV. r²SCAN+rVV10, PBEsol and RPBE gave single points at those structures on the coarse mesh, stretched to each one's own lattice (for r²SCAN+rVV10 only to first order, by the pressure), and take r²SCAN's correction for the mesh and its force constants. Each relaxed its own gases and elements.", "search": "Between them the potentials found 4 forms and tried 59 paths. r²SCAN's runs on those that could matter numbered 6 for single points, 2 for relaxations and 1 for searches for saddles. Each new saddle that converged was followed down to its ends. Twenty random cases were searched again, harder and from another seed but with the same potentials. They gave no path that was over 0.02 eV (1%) lower. The guest may push out a host atom that stays near, but the crystal has no other defect. In a real film, grain boundaries are often much faster than the lattice.", "definitions": "A migration barrier is the highest saddle of the lowest path found on which the guest can travel without end in those directions, over its lowest form. Directions are on the conventional cell's three axes. The diffusivity is a lone interstitial's, from harmonic transition-state theory for each hop found, summed over the crystal's network of them. It counts only the guest's own vibrations, and leaves out the host's, tunnelling, recrossing, expansion, melting and changes of phase. The theory fails where a barrier is under a few kT, and an error of 0.1 eV is 0.75 decades at 400 °C. The activation energy and D₀ are those of the tangent to ln D against 1/kT. The permeability is the interstitials' steady flux times a film's thickness, with 1 bar of each named gas on one side and no guest on the other. It assumes a dilute solution, surfaces in equilibrium with the gases, and that no compound of the guest forms, so under a reactive gas it's only a coefficient, to be scaled down to the guest's real activity. A relaxation volume is the defect's swelling of the crystal at a fixed shape: the rise in the cell's pressure times its volume, over the bulk modulus for an even scaling of the perfect crystal. A free crystal's can differ much where the crystal is anisotropic or its atoms shift under pressure, and a small one even in sign. The strain energy is roughly what the even swelling would release, and hasn't been taken off.", "known_errors": "The main method was set against measurements of B, C, N or O in metals, few of which are the metals of chips: 17 activation energies were off by 11% on average (0.16 eV, at worst 0.59, and 8 too high), and their changes between hosts by 43%, with the right sign in 26 of the 27 large ones; 14 diffusivities were off by 1.3 decades on average (at worst 2.8, and 2 too high). That missed our marks for the diffusivities. Any other quantity here is unchecked. In tests, a still finer mesh moved barriers by up to 0.04 eV (3%) in eight cases, harder datasets at 600 eV by up to 0.01 eV (1%) in six, and a self-consistent density by as much in five. The fine mesh's own correction can be 0.2 eV (about 10%), so the path that the coarse one chose may not be quite the lowest. The cell's size wasn't tested. Relaxation volumes come from the coarse mesh, and were up to 12% off for five interstitials, and probably about 20% for copper's vacancy, though one doubtful test gave 50%. A hop that seemed to lie well under the highest had only one single point, which can miss its top.", "host": {"name": "β-W", "structure": "A15 (the β phase)", "space_group": "Pm-3n (223)", "r²SCAN lattice constants, Å": [5.061, 5.061, 5.061], "r²SCAN bulk modulus, under a uniform stretch with no relaxation, GPa": 316, "supercell": "128 sites, about 14 Å or more from their images"}, "traps": "In r²SCAN, a vacancy binds this guest by 1.81 eV. Such traps lower the effective diffusivity, but not the steady permeation by interstitials.", "values": {"migration barrier in all three dimensions, eV": {"static": {"r²SCAN": 0.81, "r²SCAN+rVV10": 0.82, "PBEsol": 0.8, "RPBE": 0.76}, "with zero-point energies": {"r²SCAN": 0.78, "r²SCAN+rVV10": 0.79, "PBEsol": 0.78, "RPBE": 0.74}}, "agreement": "r²SCAN, r²SCAN+rVV10, PBEsol and RPBE put the lowest static barrier from 0.76 to 0.82 eV, a spread of 7% of r²SCAN's value.", "diffusivity": {"log₁₀ D, with D in m²/s": {"100 °C": {"r²SCAN": -17.5, "r²SCAN+rVV10": -17.6, "PBEsol": -17.4, "RPBE": -16.8}, "400 °C": {"r²SCAN": -12.6, "r²SCAN+rVV10": -12.7, "PBEsol": -12.6, "RPBE": -12.3}, "800 °C": {"r²SCAN": -10.4, "r²SCAN+rVV10": -10.4, "PBEsol": -10.4, "RPBE": -10.2}}, "activation energy at 400 °C, eV": {"r²SCAN": 0.8, "r²SCAN+rVV10": 0.81, "PBEsol": 0.8, "RPBE": 0.76}, "log₁₀ D₀ at 400 °C, with D₀ in m²/s": {"r²SCAN": -6.6, "r²SCAN+rVV10": -6.6, "PBEsol": -6.6, "RPBE": -6.6}}, "log₁₀ of the permeability, in atoms m⁻¹ s⁻¹": {"under CH₄ and H₂": {"100 °C": {"r²SCAN": -21.7, "r²SCAN+rVV10": -20.4, "PBEsol": -19.4, "RPBE": -20.5}, "400 °C": {"r²SCAN": 0.4, "r²SCAN+rVV10": 1.1, "PBEsol": 1.7, "RPBE": 1.1}, "800 °C": {"r²SCAN": 10.9, "r²SCAN+rVV10": 11.4, "PBEsol": 11.7, "RPBE": 11.3}}}}, "the lowest form, in r²SCAN": {"form": "The guest lies 1.61 Å from the nearest site, which is one of W.", "guest's nearest atoms' distances, Å": {"W": [1.96, 1.96, 2.16, 2.16, 2.25]}, "guest's Bader charge, e": -1.5, "guest's Bader volume, Å³": 9.0, "quanta of the guest's vibrations, meV": [43, 68, 112], "relaxation volume, Å³": 7.3, "strain energy of the fixed cell, eV": 0.03, "atoms around the guest (x y z from it, Å)": "W 1.54 -1.14 0.39; W -1.54 0.39 -1.14; W 1.21 1.54 -0.93; W -1.21 -0.93 1.54; W 0.00 1.59 1.59; W 1.28 -0.97 -2.20; W -1.28 -2.20 -0.97; W -1.31 2.90 -0.99; W 1.31 -0.99 2.90; W 2.56 1.57 1.60; W -2.56 1.60 1.57"}, "the highest saddle for travel in all three dimensions, in r²SCAN": {"on a hop in which": "the guest moves 1.91 Å", "form": "The guest lies 1.51 Å from the nearest site, which is one of W.", "guest's nearest atoms' distances, Å": {"W": [1.93, 2.05, 2.05, 2.18, 2.21]}, "guest's Bader charge, e": -1.45, "guest's Bader volume, Å³": 9.1, "quanta of the guest's vibrations across the path, meV": [61, 111], "relaxation volume, Å³": 8.1, "strain energy of the fixed cell, eV": 0.03, "atoms around the guest (x y z from it, Å)": "W -0.87 0.00 1.73; W 0.70 1.32 -1.40; W 0.70 -1.32 -1.40; W -1.89 0.00 -1.10; W 1.78 0.00 1.31; W 0.57 2.53 1.33; W 0.57 -2.53 1.33; W -1.96 2.55 0.10; W -1.96 -2.55 0.10; W 3.16 0.00 -1.24"}, "path": {"about": "These hops can be repeated without end, with any steps between forms that differ by under 0.35 Å, which are taken to have no barrier and aren't listed. Energies here are r²SCAN's with the quicker settings, which can be 0.1 eV or more off, over form A, which is the lowest. A form with no energy wasn't fully relaxed in DFT, and its shape may be a learned potential's.", "forms": {"A": {"energy, eV": 0.0, "form": "The guest lies 1.61 Å from the nearest site, which is one of W.", "guest's nearest atoms' distances, Å": {"W": [1.96, 1.96, 2.16, 2.16, 2.25]}}, "B": {"energy, eV": null, "form": "The guest lies 1.78 Å from the nearest site, which is one of W.", "guest's nearest atoms' distances, Å": {"W": [2.04, 2.04, 2.04, 2.09, 2.09]}}}, "hops": [{"from": "A", "to": "B", "top, eV": null, "note": "No saddle was shown to join these forms. The path is a learned potential's or a straight one, which DFT checked only by single points."}, {"from": "B", "to": "A", "top, eV": null, "note": "No saddle was shown to join these forms. The path is a learned potential's or a straight one, which DFT checked only by single points."}, {"from": "A", "to": "A", "in which": "the guest moves 1.91 Å", "top, eV": 0.79}]}, "run_times": ["a perfect crystal, relaxed in r²SCAN in VASP, 4 runs (1 to 8 atoms): 68 to 435 s each on 32 vCPUs (AMD EPYC).", "a perfect crystal, relaxed in PBEsol in VASP, 3 runs (1 to 8 atoms): 49 to 154 s each on 32 vCPUs (AMD EPYC).", "a perfect crystal, relaxed in RPBE in VASP, 3 runs (1 to 8 atoms): 35 to 237 s each on 32 vCPUs (AMD EPYC, Intel Xeon).", "a perfect crystal, relaxed in r²SCAN+rVV10 in VASP, 3 runs (1 to 8 atoms): 68 to 271 s each on 32 vCPUs (AMD EPYC).", "a reference gas, relaxed in r²SCAN in VASP, with its vibrations, 2 runs (2 to 5 atoms): 197 to 443 s each on 16 vCPUs (AMD EPYC).", "a reference gas, relaxed in PBEsol in VASP, with its vibrations, 2 runs (2 to 5 atoms): 195 to 223 s each on 16 vCPUs (AMD EPYC).", "a reference gas, relaxed in RPBE in VASP, with its vibrations, 2 runs (2 to 5 atoms): 90 to 269 s each on 16 vCPUs (AMD EPYC, Intel Xeon).", "a reference gas, relaxed in r²SCAN+rVV10 in VASP, with its vibrations, 2 runs (2 to 5 atoms): 550 to 2,214 s each on 16 vCPUs (AMD EPYC).", "single points in r²SCAN and r²SCAN+rVV10 in VASP, with Bader charges by critic2, and r²SCAN's levels on the fine mesh, 3 runs (128 to 129 atoms): 5,396 to 15,578 s each on 32 vCPUs (AMD EPYC).", "a PBEsol single point in VASP, on the coarse mesh, 3 runs (128 to 129 atoms): 1,804 to 2,173 s each on 16 vCPUs (AMD EPYC, Intel Xeon).", "a RPBE single point in VASP, on the coarse mesh, 3 runs (128 to 129 atoms): 1,479 to 2,218 s each on 16 vCPUs (AMD EPYC, Intel Xeon).", "a search for forms and paths with the learned potential PET-OMat-S 1.0, which only proposes structures (129 atoms): 329 s on 8 vCPUs (Intel Xeon).", "a search for forms and paths with the learned potential PET-MAD-S 1.6, which only proposes structures (129 atoms): 676 s on 8 vCPUs (Intel Xeon).", "the choice of the next runs, with any further paths from the learned potential PET-OMat-S 1.0, 3 runs: 2 to 3 s each on 4 vCPUs (AMD EPYC, Intel Xeon).", "a r²SCAN single point in VASP, to screen a proposed structure, 6 runs (129 atoms): 1,790 to 3,387 s each on 16 vCPUs (AMD EPYC, Intel Xeon).", "a r²SCAN relaxation in VASP, with the guest's force constants, 2 runs (129 atoms): 9,476 to 15,276 s each on 32 vCPUs (AMD EPYC, Intel Xeon).", "a r²SCAN search for a saddle in VASP, with the guest's force constants and a descent to its ends (129 atoms): 15,805 s on 32 vCPUs (Intel Xeon).", "PBEsol single points in VASP, with and without spin, 2 runs (129 atoms): 4,535 to 5,250 s each on 16 vCPUs (AMD EPYC, Intel Xeon)."]}